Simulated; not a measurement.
{"formula": "Na2ReH9", "space_group": "Pnma", "property": "Bader charges", "method": {"name": "r²SCAN, with Bader's analysis of the density", "program": "our DFT code", "known_error": "In our tests on over 100 crystals, our DFT code's and VASP's mean charges of an element differed by 0.01 e in the median, and by about 0.3 e at most, in perchlorates, where our DFT code's match a calculation with all the electrons."}, "notes": ["Sites are numbered by element in the order of the structure's list, and are given only where an element's atoms differ by 0.05 e or more.", "A Bader charge is not an oxidation state: in a salt it's usually smaller, and in an alloy it also counts how the atoms share the space.", "Our own script averages the atoms' charges, and gives any maximum of the density on a bond between two like atoms of a non-metal or metalloid to those atoms.", "The values leave out spin–orbit coupling.", "The remaining notes are on the crystal's structure and ground state.", "The gap in r²SCAN is typically 20 to 30% too narrow, by our tests.", "With spin–orbit coupling a gap in r²SCAN is usually too narrow, so it needn't be nearer the real one than the gap without."], "values": {"mean_charges_e": {"Na": 0.88, "Re": 1.2, "H": -0.33}, "charges_of_unlike_sites_e": {"H1": -0.25, "H2": -0.31, "H3": -0.26, "H4": -0.38, "H5": -0.36, "H6": -0.34}, "mean_basin_volumes_Å3": {"Na": 9.5, "Re": 13.3, "H": 8.6}}, "structure": {"cell": {"a": 8.674, "b": 5.123, "c": 9.882}, "sites": [["Na", "4c", 0.0416, 0.25, 0.161], ["Na", "4c", 0.126, 0.25, 0.5731], ["Re", "4c", 0.2506, 0.25, 0.8823], ["H", "4c", 0.0593, 0.25, 0.8791], ["H", "4c", 0.3434, 0.25, 0.0312], ["H", "4c", 0.344, 0.25, 0.7357], ["H", "8d", 0.1103, 0.5157, 0.3785], ["H", "8d", 0.1763, 0.0139, 0.9835], ["H", "8d", 0.1834, 0.0141, 0.7782]], "relaxed_in": "r²SCAN", "starting_structure": "a guess, made by putting other elements into another crystal's structure, and relaxing or resizing it with learned potentials"}, "ground_state": {"method": "r²SCAN", "program": "our DFT code", "energy_above_hull_meV_per_atom": 0, "magnetic_order": "none"}, "run_times": {"this_property": ["Our DFT code, r²SCAN single point with Bader charges (48 atoms, 90 k-points): 17 s on 16 vCPUs (Intel Xeon)."]}}